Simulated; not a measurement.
{"series": "Covers on the 1.14 nm (001) film of TaP (TaAs type) whose faces are the two unlike sides of one cut, with the upper ending in Ta", "what_changes": "the element on its upper face, at 9.0 atoms per nm²", "about": "These values are gathered from the members' own records, and the series may have further members that aren't given here. A pair of members is compared in the methods that have both. The methods disagree on it if two put it in opposite orders, each by more than any stated margin, and it's otherwise too close to tell if one is within that margin. Signs are counted likewise. A percentage is null where the mean size is within the margin. Agreement between methods doesn't show that they're right.", "quantities": [{"quantity": "the change in the ballistic conductance along [100], in % of the bare film's", "methods_and_checks": ["Plane-wave DFT in VASP, for perfect, free-standing cuts through the crystal, relaxed in r²SCAN, and scaled to each other method's lattice. The cover has one atom in each repeat of the bare film, or 9.0 per nm². It's perfectly ordered, so it changes the bands but scatters nothing. Its atoms lie 3.3 Å apart, in rows that are 3.3 Å apart and run at 0° to [100] and 90° to [010]. PBEsol+SOC has spin–orbit coupling. Sizes are nominal. The ballistic conductance counts the open channels at 300 K, and isn't a resistivity. It hasn't been checked against measurements."], "members": [{"member": "Cl", "note": "Of the bare film. It has moments in r²SCAN, unlike the bulk in these runs. r²SCAN tends to overestimate a metal's moments, so they may be too large or spurious. Of the bare film. The methods differ by over half on the largest moment, which is part of their spread.", "r²SCAN": 38.0, "PBEsol": -32.0, "RPBE": -6.0, "PBEsol+SOC": -28.0}, {"member": "F", "note": "Of the bare film. It has moments in r²SCAN, unlike the bulk in these runs. r²SCAN tends to overestimate a metal's moments, so they may be too large or spurious. Of the bare film. The methods differ by over half on the largest moment, which is part of their spread.", "r²SCAN": 43.0, "PBEsol": -30.0, "RPBE": -3.0, "PBEsol+SOC": -26.0}, {"member": "H", "note": "Of the bare film. It has moments in r²SCAN, unlike the bulk in these runs. r²SCAN tends to overestimate a metal's moments, so they may be too large or spurious. Of the bare film. The methods differ by over half on the largest moment, which is part of their spread.", "r²SCAN": 38.0, "PBEsol": -32.0, "RPBE": -6.0, "PBEsol+SOC": -30.0}, {"member": "N", "note": "Of the bare film. It has moments in r²SCAN, unlike the bulk in these runs. r²SCAN tends to overestimate a metal's moments, so they may be too large or spurious. Of the bare film. The methods differ by over half on the largest moment, which is part of their spread.", "r²SCAN": 20.0, "PBEsol": -40.0, "RPBE": -18.0, "PBEsol+SOC": -37.0}, {"member": "O", "note": "Of the bare film. It has moments in r²SCAN, unlike the bulk in these runs. r²SCAN tends to overestimate a metal's moments, so they may be too large or spurious. Of the bare film. The methods differ by over half on the largest moment, which is part of their spread.", "r²SCAN": -10.0, "PBEsol": -56.0, "RPBE": -39.0, "PBEsol+SOC": -55.0}], "agreement": {"margin": 3.0, "all methods": {"on_each_member's_sign": {"agree": 1, "disagree": 4}, "on_each_pair's_order": {"agree": 7, "disagree": 0, "too_close_to_tell": 3}}, "PBEsol against r²SCAN": {"on_each_member's_sign": {"agree": 1, "disagree": 4}, "on_each_pair's_order": {"agree": 7, "disagree": 0, "too_close_to_tell": 3}, "mean_difference": -63.8, "mean_absolute_difference_as_percent_of_the_mean_size": 214.1, "mean_absolute_difference_in_changes_between_members_as_percent_of_their_mean_size": 51.6}, "RPBE against r²SCAN": {"on_each_member's_sign": {"agree": 1, "disagree": 3, "too_close_to_tell": 1}, "on_each_pair's_order": {"agree": 7, "disagree": 0, "too_close_to_tell": 3}, "mean_difference": -40.2, "mean_absolute_difference_as_percent_of_the_mean_size": 134.9, "mean_absolute_difference_in_changes_between_members_as_percent_of_their_mean_size": 32.3}, "PBEsol+SOC against r²SCAN": {"on_each_member's_sign": {"agree": 1, "disagree": 4}, "on_each_pair's_order": {"agree": 8, "disagree": 0, "too_close_to_tell": 2}, "mean_difference": -61.0, "mean_absolute_difference_as_percent_of_the_mean_size": 204.7, "mean_absolute_difference_in_changes_between_members_as_percent_of_their_mean_size": 47.6}}}, {"quantity": "the change in the ballistic conductance along [010], in % of the bare film's", "methods_and_checks": ["Plane-wave DFT in VASP, for perfect, free-standing cuts through the crystal, relaxed in r²SCAN, and scaled to each other method's lattice. The cover has one atom in each repeat of the bare film, or 9.0 per nm². It's perfectly ordered, so it changes the bands but scatters nothing. Its atoms lie 3.3 Å apart, in rows that are 3.3 Å apart and run at 0° to [100] and 90° to [010]. PBEsol+SOC has spin–orbit coupling. Sizes are nominal. The ballistic conductance counts the open channels at 300 K, and isn't a resistivity. It hasn't been checked against measurements."], "members": [{"member": "Cl", "note": "Of the bare film. It has moments in r²SCAN, unlike the bulk in these runs. r²SCAN tends to overestimate a metal's moments, so they may be too large or spurious. Of the bare film. The methods differ by over half on the largest moment, which is part of their spread.", "r²SCAN": -16.0, "PBEsol": -42.0, "RPBE": -43.0, "PBEsol+SOC": -42.0}, {"member": "F", "note": "Of the bare film. It has moments in r²SCAN, unlike the bulk in these runs. r²SCAN tends to overestimate a metal's moments, so they may be too large or spurious. Of the bare film. The methods differ by over half on the largest moment, which is part of their spread.", "r²SCAN": -19.0, "PBEsol": -44.0, "RPBE": -45.0, "PBEsol+SOC": -43.0}, {"member": "H", "note": "Of the bare film. It has moments in r²SCAN, unlike the bulk in these runs. r²SCAN tends to overestimate a metal's moments, so they may be too large or spurious. Of the bare film. The methods differ by over half on the largest moment, which is part of their spread.", "r²SCAN": 9.0, "PBEsol": -28.0, "RPBE": -27.0, "PBEsol+SOC": -29.0}, {"member": "N", "note": "Of the bare film. It has moments in r²SCAN, unlike the bulk in these runs. r²SCAN tends to overestimate a metal's moments, so they may be too large or spurious. Of the bare film. The methods differ by over half on the largest moment, which is part of their spread.", "r²SCAN": 24.0, "PBEsol": -22.0, "RPBE": -17.0, "PBEsol+SOC": -21.0}, {"member": "O", "note": "Of the bare film. It has moments in r²SCAN, unlike the bulk in these runs. r²SCAN tends to overestimate a metal's moments, so they may be too large or spurious. Of the bare film. The methods differ by over half on the largest moment, which is part of their spread.", "r²SCAN": 8.0, "PBEsol": -24.0, "RPBE": -25.0, "PBEsol+SOC": -25.0}], "agreement": {"margin": 3.0, "all methods": {"on_each_member's_sign": {"agree": 2, "disagree": 3}, "on_each_pair's_order": {"agree": 7, "disagree": 0, "too_close_to_tell": 3}}, "PBEsol against r²SCAN": {"on_each_member's_sign": {"agree": 2, "disagree": 3}, "on_each_pair's_order": {"agree": 7, "disagree": 0, "too_close_to_tell": 3}, "mean_difference": -33.2, "mean_absolute_difference_as_percent_of_the_mean_size": 218.4, "mean_absolute_difference_in_changes_between_members_as_percent_of_their_mean_size": 47.7}, "RPBE against r²SCAN": {"on_each_member's_sign": {"agree": 2, "disagree": 3}, "on_each_pair's_order": {"agree": 8, "disagree": 0, "too_close_to_tell": 2}, "mean_difference": -32.6, "mean_absolute_difference_as_percent_of_the_mean_size": 214.5, "mean_absolute_difference_in_changes_between_members_as_percent_of_their_mean_size": 35.1}, "PBEsol+SOC against r²SCAN": {"on_each_member's_sign": {"agree": 2, "disagree": 3}, "on_each_pair's_order": {"agree": 8, "disagree": 0, "too_close_to_tell": 2}, "mean_difference": -33.2, "mean_absolute_difference_as_percent_of_the_mean_size": 218.4, "mean_absolute_difference_in_changes_between_members_as_percent_of_their_mean_size": 48.6}}}]}